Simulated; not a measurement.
{"material": "P-4m2 AlInP₂(100) [zincblende (110)] on Pnma Ca₃AsN(100)", "family": "junctions of semiconductors and insulators", "design": {"substrate": "Ca3AsN", "film": "AlInP2", "fit": 1}, "method": "One abrupt interface between two stoichiometric slabs in vacuum, at 0 K, with the film strained to the substrate. Indices are on the axes of each space group's standard setting. Each crystal was relaxed beforehand in r²SCAN+rVV10 in VASP. The learned potential PET-MAD ranked its faces and endings, and with D3 chose the arrangement, and but for magnetic metals and some other magnets set the film's thinning and inner displacements and each slab's far face, which DFT holds as they are. r²SCAN+rVV10 in our DFT code (PAW, 480 eV, dipole correction) relaxed up to 6 Å on each side of the interface, and the same atoms of each slab alone, for up to three pairs of endings. The values are those of the pair with the highest work of separation less the cost of its two cuts, which is the potential's less what the bare slabs gain in DFT. Band edges are those of the unstrained bulk crystals in HSE06, plus any spin–orbit shift from r²SCAN in VASP, lined up by the atoms' potentials in each slab's middle, and followed to the interface along any field there.", "check_against_measurements": {"summary": "The valence offsets were compared with published measurements on 103 pairs, whatever face was measured, and the conduction offsets on 40, many of them derived from measured gaps. They were 0.91 and 0.93 eV off (root mean square). Half of the valence offsets were within 0.38 eV, but 19 missed by over 1 eV, and the worst by 3.9 eV. Sorted afterwards, those with a face that is said to be made neutral by a partly filled plane, or with a warning of a field, did no better than predicting no change, and those with a gap of over 6 eV were about 1.2 eV off. The work and the dipole are unchecked. About a fifth of the library was added after this comparison: most of its magnets, ordered alloys and semimetals, every crystal of over 24 atoms, and those with Pr, Nd or a noble gas.", "properties": {"valence offset": {"bar": "missed, with a mean error in a change of 0.92 eV, against a bar of 0.35 and 1.76 for predicting no change", "least_change_taken_as_resolved": "0.95 eV"}, "conduction offset": {"bar": "missed, with a mean error in a change of 0.70 eV, against a bar of 0.35 and 1.42 for predicting no change", "least_change_taken_as_resolved": "0.95 eV"}}}, "warnings": ["Under this face, AlInP₂'s ordered cell has planes with unlike shares of In and Al, where a random alloy's are alike. So its bare levels and the values belong to this ordering and ending, and needn't be the alloy's.", "AlInP₂ is a small ordered cell, which stands for a crystal whose mixed atoms are usually disordered. Its gap and band edges may differ from a random one's by a few tenths of an eV.", "Nothing tests how far the two crystals would react in time, or whether this interface could be grown. Other faces, endings or oxygen contents can give very different values."], "caution": "Some of these results are doubtful; see the notes after them.", "substrate": {"formula": "Ca3AsN", "space_group": "Pnma", "lattice_lengths_A": [6.69, 9.496, 6.699], "face": "(100)", "cells_in_the_ending": 1, "outer_planes_before_relaxing": "Ca, Ca at 0.4 Å, Ca₂As₂N₂ at 1.9 Å (the cut goes through a plane of Ca₂, and leaves it partly filled, with Ca)", "on_the_relaxed_bare_face": "each element's outermost atom lies at a depth of 0.0 Å for Ca, 1.1 Å for N and 1.4 Å for As", "hse06_gap_eV": 1.63, "r2scan_rvv10_gap_without_spin_orbit_coupling_eV": 1.2, "spin_orbit_coupling_included": true, "bare_ionisation_energy_eV": 2.24, "bare_electron_affinity_eV": 0.61}, "film": {"formula": "AlInP2", "space_group": "P-4m2", "lattice_lengths_A": [4.0, 4.0, 5.688], "face": "(100)", "cells_in_the_ending": 1, "outer_planes_before_relaxing": "AlP, InP at 2.0 Å", "on_the_relaxed_bare_face": "each element's outermost atom lies at a depth of 0.0 Å for P, 0.7 Å for Al and 2.2 Å for In", "note": "The lattice lengths are the unstrained crystal's, and the bare levels the strained film's.", "hse06_gap_eV": 2.19, "r2scan_rvv10_gap_without_spin_orbit_coupling_eV": 1.84, "spin_orbit_coupling_included": true, "bare_ionisation_energy_eV": 5.81, "bare_electron_affinity_eV": 3.62}, "fit": "3 cells of AlInP₂(100) on 1 of Ca₃AsN(100), with [011] along [001], in 63.6 Å² and 130 atoms; the film is strained by −3.1% and −3.8% in the plane and +2.7% along its normal", "values": {"valence_offset_eV": 0.42, "conduction_offset_eV": 0.98, "work_of_separation_J_per_m2": 1.41, "shortest_distance_across_A": 1.84, "interface_dipole_eV": 3.99, "alignment": "staggered (type II), with the lower conduction edge in Ca₃AsN and the higher valence edge in AlInP₂"}, "standard_errors": {}, "definitions": {"valence_offset_eV": "The film's valence edge less the substrate's.", "conduction_offset_eV": "The film's conduction edge less the substrate's.", "work_of_separation_J_per_m2": "The energy to part the interface into two relaxed slabs, with the film still strained.", "shortest_distance_across_A": "The shortest distance between an atom of the substrate and one of the film.", "interface_dipole_eV": "How far joining raises the film's levels against the substrate's, from where a common vacuum level puts them."}, "search": ["the learned potential PET-MAD, with D3's dispersion, relaxed 96 placings of 4 pairs of endings, and has a work of separation of 1.46 J/m² for this one", "Ca₃AsN ends, before relaxing and in one cell of its face, in Ca, Ca at 0.4 Å, Ca₂As₂N₂ at 1.9 Å (the cut goes through a plane of Ca₂, and leaves it partly filled, with Ca)", "AlInP₂ ends, before relaxing and in one cell of its face, in AlP, InP at 2.0 Å", "AlInP₂'s indices are on its ordered cell's axes, and its (100) is the (110) face of its parent zincblende"], "other_endings": ["in the same DFT with AlInP₂ ending in InP, AlP at 2.0 Å, which ranks 0.29 J/m² behind: valence offset −0.19 eV, conduction offset +0.37 eV, dipole +3.21 eV and work of separation 1.12 J/m², with a bare ionisation energy of 5.63 eV for AlInP₂ and In–N nearest across (its joined cell's furthest atom, of Ca, moved 0.66 Å)", "in the same DFT with Ca₃AsN ending in Ca₂, Ca₂As₂N₂ at 1.5 Å, Ca₂ at 2.9 Å and AlInP₂ ending in InP, AlP at 2.0 Å, which ranks 0.40 J/m² behind: valence offset −0.71 eV, conduction offset −0.15 eV, dipole +2.70 eV and work of separation 0.94 J/m², with a bare ionisation energy of 2.22 eV for Ca₃AsN, a bare ionisation energy of 5.63 eV for AlInP₂ and In–N nearest across (its joined cell's furthest atom, of In, moved 0.86 Å)"], "bonding": "shortest distance across 1.84 Å (Al–N, the film's atom first); contacts within 1.17 times their covalent radii and 0.7 Å of both atoms' shortest: Al–N 1.6 per nm² at 1.84 Å, Al–As 3.1 per nm² at 2.34–2.56 Å, P–Ca 11.0 per nm² at 2.74–3.13 Å, Al–Ca 1.6 per nm² at 3.14 Å, In–Ca 1.6 per nm² at 3.40 Å", "structure": {"cell_A": [[6.699, 0.0, 0.0], [0.0, 9.496, 0.0], [0.0, 0.0, 56.0]], "symbols": "Ca Ca As Ca N N Ca As Ca Ca Ca Ca As Ca N N Ca As Ca Ca Ca Ca As Ca N N Ca As Ca Ca Ca Ca As Ca N N Ca As Ca Ca Ca Ca As Ca N N Ca As Ca Ca Ca Ca As Ca N N Ca As Ca Ca Ca Ca As Ca N N Ca As Ca Ca In P Al P In P Al P In P Al P In P Al P In P Al P In P Al P In P Al P In P Al P In P Al P In P Al P In P Al P In P Al P In P Al P In P Al P In P Al P", "substrate_atoms": 70, "positions_from_the_learned_potential_A": [[5.58, 0.0, 6.7], [1.18, 4.77, 6.78], [0.07, 2.32, 8.1], [3.47, 7.12, 7.91], [3.09, 4.74, 7.91], [3.67, 9.48, 7.84], [3.21, 2.33, 7.87], [0.0, 7.12, 8.13], [5.18, 4.61, 9.3], [4.99, 0.15, 9.71], [1.87, 4.86, 9.89], [1.65, 9.38, 9.5], [3.35, 2.38, 11.2], [6.5, 7.11, 11.24], [6.66, 4.75, 11.29], [0.01, 9.49, 11.3], [0.23, 2.37, 11.28], [3.33, 7.18, 11.32], [4.82, 4.58, 12.73], [4.82, 0.17, 12.73], [1.48, 4.92, 13.13], [1.48, 9.33, 13.13], [6.69, 2.37, 14.52], [3.58, 7.12, 14.57], [3.35, 4.75, 14.6], [3.35, 0.0, 14.6], [3.12, 2.37, 14.63], [0.01, 7.12, 14.69], [5.22, 4.58, 16.07], [5.22, 0.17, 16.07], [1.87, 4.92, 16.47], [1.87, 9.33, 16.47], [3.36, 2.37, 17.86], [6.47, 7.12, 17.92], [0.0, 4.75, 17.95], [0.0, 0.0, 17.95], [0.23, 2.37, 17.98], [3.34, 7.12, 18.03], [4.82, 4.58, 19.42], [4.82, 0.17, 19.42], [1.48, 4.92, 19.82], [1.48, 9.33, 19.82], [6.69, 2.37, 21.21], [3.58, 7.12, 21.26], [3.35, 4.75, 21.29], [3.35, 0.0, 21.29], [3.12, 2.37, 21.32], [0.01, 7.12, 21.38], [5.22, 4.58, 22.76], [5.22, 0.17, 22.76], [1.87, 4.92, 23.16], [1.87, 9.33, 23.16], [3.43, 2.41, 24.61], [6.62, 7.14, 24.48], [0.04, 4.73, 24.63], [6.66, 0.04, 24.67], [0.14, 2.38, 24.56], [3.37, 7.05, 24.51], [4.86, 4.87, 26.08], [4.6, 9.27, 25.99], [1.56, 4.89, 26.46], [1.17, 0.08, 26.77], [0.48, 2.8, 28.43], [3.52, 7.27, 28.31], [3.48, 4.79, 27.98], [3.14, 9.49, 27.86], [3.77, 2.25, 27.78], [6.37, 7.04, 27.39], [5.47, 4.94, 29.7], [2.5, 0.4, 30.09], [4.85, 8.32, 48.71], [2.61, 9.11, 49.3], [1.82, 8.55, 47.14], [6.34, 9.39, 47.06], [5.17, 8.55, 44.99], [2.77, 9.23, 45.04], [1.83, 8.57, 42.97], [6.36, 9.4, 42.97], [5.19, 8.56, 40.92], [2.8, 9.24, 40.92], [1.83, 8.57, 38.86], [6.36, 9.4, 38.86], [5.19, 8.56, 36.81], [2.8, 9.24, 36.81], [1.81, 8.55, 34.78], [6.34, 9.38, 34.75], [5.1, 8.47, 32.78], [2.7, 9.17, 32.77], [0.32, 7.62, 29.55], [5.81, 9.28, 30.47], [0.38, 5.16, 48.71], [4.84, 5.95, 49.3], [4.05, 5.39, 47.14], [1.88, 6.22, 47.06], [0.7, 5.39, 44.99], [5.01, 6.07, 45.04], [4.06, 5.4, 42.97], [1.89, 6.24, 42.97], [0.72, 5.4, 40.92], [5.03, 6.08, 40.92], [4.06, 5.4, 38.86], [1.89, 6.24, 38.86], [0.72, 5.4, 36.81], [5.03, 6.08, 36.81], [4.14, 5.43, 34.67], [1.93, 6.21, 34.78], [0.68, 5.46, 32.77], [4.96, 6.0, 32.54], [2.39, 4.35, 29.39], [1.84, 6.28, 30.61], [2.61, 1.99, 48.71], [0.37, 2.78, 49.3], [6.29, 2.22, 47.14], [4.11, 3.06, 47.06], [2.94, 2.22, 44.99], [0.54, 2.9, 45.04], [6.29, 2.24, 42.97], [4.12, 3.07, 42.97], [2.95, 2.23, 40.92], [0.56, 2.91, 40.92], [6.29, 2.24, 38.86], [4.12, 3.07, 38.86], [2.95, 2.23, 36.81], [0.56, 2.91, 36.81], [6.29, 2.22, 34.72], [4.14, 3.1, 34.79], [2.89, 2.14, 32.89], [0.5, 2.91, 32.62], [6.12, 2.06, 30.63], [3.84, 2.84, 30.62]], "relaxed_positions_A": [[5.58, 0.0, 6.7], [1.18, 4.77, 6.78], [0.07, 2.32, 8.1], [3.47, 7.12, 7.91], [3.09, 4.74, 7.91], [3.67, 9.48, 7.84], [3.21, 2.33, 7.87], [0.0, 7.12, 8.13], [5.18, 4.61, 9.3], [4.99, 0.15, 9.71], [1.87, 4.86, 9.89], [1.65, 9.38, 9.5], [3.35, 2.38, 11.2], [6.5, 7.11, 11.24], [6.66, 4.75, 11.29], [0.01, 9.49, 11.3], [0.23, 2.37, 11.28], [3.33, 7.18, 11.32], [4.82, 4.58, 12.73], [4.82, 0.17, 12.73], [1.48, 4.92, 13.13], [1.48, 9.33, 13.13], [6.69, 2.37, 14.52], [3.58, 7.12, 14.57], [3.35, 4.75, 14.6], [3.35, 0.0, 14.6], [3.12, 2.37, 14.63], [0.01, 7.12, 14.69], [5.22, 4.58, 16.07], [5.22, 0.17, 16.07], [1.87, 4.92, 16.47], [1.87, 9.33, 16.47], [3.36, 2.37, 17.86], [6.47, 7.12, 17.92], [0.0, 4.75, 17.95], [0.0, 0.0, 17.95], [0.23, 2.37, 17.98], [3.34, 7.12, 18.03], [4.82, 4.58, 19.42], [4.82, 0.17, 19.42], [1.48, 4.92, 19.82], [1.48, 9.33, 19.82], [6.69, 2.37, 21.21], [3.58, 7.12, 21.26], [3.35, 4.75, 21.29], [3.35, 0.0, 21.29], [3.12, 2.37, 21.32], [0.01, 7.12, 21.38], [5.22, 4.58, 22.76], [5.22, 0.17, 22.76], [1.87, 4.92, 23.16], [1.87, 9.33, 23.16], [3.42, 2.41, 24.59], [6.64, 7.14, 24.52], [0.03, 4.72, 24.62], [6.66, 0.05, 24.67], [0.13, 2.37, 24.53], [3.36, 7.03, 24.55], [4.9, 4.83, 26.12], [4.59, 9.29, 25.98], [1.55, 4.79, 26.43], [1.14, 0.15, 26.84], [0.37, 2.85, 28.39], [3.32, 7.17, 28.02], [3.43, 4.75, 27.95], [3.15, 9.47, 27.83], [3.75, 2.25, 27.83], [6.39, 7.05, 27.42], [5.38, 5.01, 29.79], [2.96, 0.14, 30.17], [4.82, 8.32, 48.8], [2.58, 9.11, 49.39], [1.8, 8.55, 47.22], [6.32, 9.39, 47.14], [5.14, 8.55, 45.07], [2.75, 9.23, 45.12], [1.8, 8.57, 43.05], [6.33, 9.4, 43.06], [5.16, 8.56, 41.0], [2.77, 9.24, 41.0], [1.8, 8.57, 38.94], [6.33, 9.4, 38.95], [5.16, 8.56, 36.89], [2.77, 9.24, 36.89], [1.8, 8.55, 34.88], [6.33, 9.4, 34.84], [5.08, 8.46, 32.9], [2.67, 9.16, 32.84], [0.33, 7.68, 29.58], [5.87, 9.29, 30.6], [0.36, 5.16, 48.8], [4.82, 5.95, 49.39], [4.03, 5.39, 47.22], [1.85, 6.22, 47.14], [0.68, 5.39, 45.07], [4.98, 6.07, 45.12], [4.04, 5.4, 43.05], [1.86, 6.24, 43.06], [0.7, 5.4, 41.0], [5.0, 6.08, 41.0], [4.04, 5.4, 38.94], [1.86, 6.24, 38.95], [0.7, 5.4, 36.89], [5.0, 6.08, 36.89], [4.12, 5.43, 34.76], [1.91, 6.21, 34.85], [0.66, 5.48, 32.83], [4.94, 5.99, 32.61], [2.35, 4.34, 29.38], [1.81, 6.28, 30.61], [2.59, 1.99, 48.8], [0.35, 2.78, 49.39], [6.26, 2.22, 47.22], [4.08, 3.06, 47.14], [2.91, 2.22, 45.07], [0.51, 2.9, 45.12], [6.27, 2.24, 43.05], [4.1, 3.07, 43.06], [2.93, 2.23, 41.0], [0.54, 2.91, 41.0], [6.27, 2.24, 38.94], [4.1, 3.07, 38.95], [2.93, 2.23, 36.89], [0.54, 2.91, 36.89], [6.25, 2.24, 34.8], [4.09, 3.09, 34.84], [2.83, 2.14, 32.91], [0.45, 2.93, 32.64], [6.1, 2.08, 30.63], [3.79, 2.84, 30.63]], "largest_force_eV_per_A": 0.043}, "notes_on_the_results": {"warnings": ["Ca₃AsN's bare levels, and so the dipole, are those of its partly filled plane, and may be far from a real surface's. So may the line-up, where the crystals hardly bond.", "The joined cell has rearranged, moving an atom of Al in AlInP₂ by 2.4 Å, and another search could end elsewhere."]}, "run_times": ["structure search with the learned potential PET-MAD and D3 (130 atoms): 272 s on 16 vCPUs (Intel Xeon).", "r²SCAN+rVV10 potentials and edges of a bulk crystal in our DFT code, 2 runs (4 to 20 atoms): 5 to 7 s each on 16 vCPUs (AMD EPYC).", "HSE06 band edges of a bulk crystal in our DFT code (20 atoms): 8 s on 60 vCPUs (AMD EPYC).", "HSE06 band edges of a bulk crystal in our DFT code (4 atoms): 7 s on 16 vCPUs (AMD EPYC).", "r²SCAN+rVV10 relaxation of a slab in our DFT code, 7 runs (60 to 130 atoms): 37 to 660 s each on 16 vCPUs (AMD EPYC).", "r²SCAN+rVV10 single point of a slab in our DFT code, 7 runs (60 to 130 atoms): 22 to 138 s each on 16 vCPUs (AMD EPYC)."]}